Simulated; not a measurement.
{"formula": "La2AuS4", "space_group": "P2_1/c", "property": "band gap", "method": {"name": "HSE06, without phonons or spin–orbit coupling, but for the values that name the coupling", "program": "dft", "known_error": "In our tests on 150 semiconductors to which it gave 1 to 4 eV, HSE06 missed the measured gap by 0.3 eV on average, and was up to about 1 eV too narrow in ionic ones."}, "notes": ["HSE06's band edges were sought on its k-mesh, at points where the ground state's bands lie at or near their edges, and where its own levels pointed to a narrower gap. So a place that symmetry doesn't fix is usually taken from those bands, and is only rough.", "The change that spin–orbit coupling makes to the gap is from HSE06 made self-consistent with it.", "Coordinates of k are in the reciprocal axes of the conventional cell."], "values": {"band_gap_eV": 2.5, "gap_type": "indirect", "valence_top_at": "zone-boundary point k = (0.5, 0.5, 0)", "conduction_bottom_at": "near k = (0, 0.42, 0)", "least_direct_gap_eV": 2.67, "least_direct_gap_at": "near k = (0.16, 0.39, 0.07)", "band_gap_with_spin_orbit_eV": 2.47, "least_direct_gap_with_spin_orbit_eV": 2.65}, "structure": {"cell": {"a": 8.01, "b": 7.596, "c": 10.95, "beta": 102.6}, "sites": [["La", "4e", 0.0457, 0.1991, 0.3465], ["La", "4e", 0.4392, 0.1413, 0.16], ["Au", "4e", 0.3468, 0.5925, 0.0547], ["S", "4e", 0.1063, 0.5436, 0.4678], ["S", "4e", 0.1561, 0.1103, 0.6119], ["S", "4e", 0.2551, 0.6079, 0.7951], ["S", "4e", 0.4284, 0.1973, 0.8998]], "relaxed_in": "r²SCAN", "starting_structure": "a guess, made by putting other elements into another crystal's structure, and relaxing or resizing it with learned potentials"}, "ground_state": {"method": "r²SCAN", "program": "dft", "energy_above_hull_meV_per_atom": 40, "band_gap_eV": 1.92, "band_gap_with_spin_orbit_eV": 1.9, "magnetic_order": "none"}, "run_times": {"this_property": ["HSE06 single point with band energies (28 atoms, 18 k-points, bands at 8 k-points): 44 s on 32 vCPUs (AMD EPYC).", "HSE06 single point with band energies (28 atoms, 8 k-points, bands at 3 k-points): 39 s on 16 vCPUs (AMD EPYC).", "HSE06+SOC single point with band energies (28 atoms, 8 k-points, bands at 3 k-points): 2.9 min on 32 vCPUs (AMD EPYC).", "Together these used 2.1 vCPU-hours."]}}